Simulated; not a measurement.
{"series": "Reactions of Ti(N(CH3)2)3Cp in the gas: abstraction at C–H", "what_changes": "the other molecule", "about": "These values are gathered from the members' own records, and the series may have further members that aren't given here. A pair of members is compared in the methods that have both. The methods disagree on it if two put it in opposite orders, each by more than any stated margin, and it's otherwise too close to tell if one is within that margin. Signs are counted likewise. A percentage is null where the mean size is within the margin. Agreement between methods doesn't show that they're right.", "quantities": [{"quantity": "the reaction's enthalpy at 298 K, in kJ/mol", "methods_and_checks": ["Single points in def2-TZVPD in PySCF, on ωB97X-D3(BJ) structures (or in a few cases ωB97X-V's) that the learned potential OrbMol-v2 proposed, with harmonic thermal terms. Each is one reaction of free molecules in the gas, which was listed by rule, and the pair may react faster in another way. Against measurements on small molecules, ωB97M-V missed three of our five marks. Its reaction enthalpies are off by 7 kJ/mol on average (8%) in 27 cases with no transition metal, which passed, and by 20 (24%) in 14 with one, which missed. Its 16 rates of abstraction are off threefold on average, which passed. Its 12 other rates are off twentyfold, and their changes between like cases by 106%, which missed. The worst are its only two of transition metals: Ti(NMe2)4 with NH3 is ten million times too slow, for no known reason, and Fe(CO)4 with H2, which changes spin, 20,000 times too fast. Its 20 activation energies are off by 7 kJ/mol (42%), which missed. In that order CCSD(T), which lacks that Ti case, is off by 6%, 16%, elevenfold, eightfold and 21%. Four more cases have no calculated rate. Nearly all the rates are of silanes and germanes, and none is of Mo, W, Ru, Rh or Ir, nor of an exchange between centres, a silylation, an addition to an oxo or a transfer of O."], "members": [{"member": "Ti(N(CH3)2)3Cp + CH3 → Ti(CH3NCH2)(N(CH3)2)2Cp + CH4 (Cp is cyclopentadienyl, C5H5)", "ωB97M-V": -119.9, "PW6B95-D3(BJ)": -110.9, "PBE0-D3(BJ)": -92.3, "r²SCAN-D4": -66.4}, {"member": "Ti(N(CH3)2)3Cp + H → Ti(CH3NCH2)(N(CH3)2)2Cp + H2 (Cp is cyclopentadienyl, C5H5)", "ωB97M-V": -112.3, "PW6B95-D3(BJ)": -102.7, "PBE0-D3(BJ)": -81.2, "r²SCAN-D4": -75.2}, {"member": "Ti(N(CH3)2)3Cp + OH → Ti(CH3NCH2)(N(CH3)2)2Cp + H2O (Cp is cyclopentadienyl, C5H5)", "ωB97M-V": -170.8, "PW6B95-D3(BJ)": -158.1, "PBE0-D3(BJ)": -144.1, "r²SCAN-D4": -124.8}], "agreement": {"margin": 4.0, "all methods": {"on_each_member's_sign": {"agree": 3, "disagree": 0}, "on_each_pair's_order": {"agree": 2, "disagree": 1}}, "PW6B95-D3(BJ) against ωB97M-V": {"on_each_member's_sign": {"agree": 3, "disagree": 0}, "on_each_pair's_order": {"agree": 3, "disagree": 0}, "mean_difference": 10.4, "mean_absolute_difference_as_percent_of_the_mean_size": 7.8, "mean_absolute_difference_in_changes_between_members_as_percent_of_their_mean_size": 6.3}, "PBE0-D3(BJ) against ωB97M-V": {"on_each_member's_sign": {"agree": 3, "disagree": 0}, "on_each_pair's_order": {"agree": 3, "disagree": 0}, "mean_difference": 28.5, "mean_absolute_difference_as_percent_of_the_mean_size": 21.2, "mean_absolute_difference_in_changes_between_members_as_percent_of_their_mean_size": 7.5}, "r²SCAN-D4 against ωB97M-V": {"on_each_member's_sign": {"agree": 3, "disagree": 0}, "on_each_pair's_order": {"agree": 2, "disagree": 1}, "mean_difference": 45.5, "mean_absolute_difference_as_percent_of_the_mean_size": 33.9, "mean_absolute_difference_in_changes_between_members_as_percent_of_their_mean_size": 28.0}}}, {"quantity": "the enthalpy of the fastest path's highest saddle over the free reactants at 298 K, in kJ/mol", "methods_and_checks": ["Single points in def2-TZVPD in PySCF, on ωB97X-D3(BJ) structures (or in a few cases ωB97X-V's) that the learned potential OrbMol-v2 proposed, with harmonic thermal terms. Each is one reaction of free molecules in the gas, which was listed by rule, and the pair may react faster in another way. Against measurements on small molecules, ωB97M-V missed three of our five marks. Its reaction enthalpies are off by 7 kJ/mol on average (8%) in 27 cases with no transition metal, which passed, and by 20 (24%) in 14 with one, which missed. Its 16 rates of abstraction are off threefold on average, which passed. Its 12 other rates are off twentyfold, and their changes between like cases by 106%, which missed. The worst are its only two of transition metals: Ti(NMe2)4 with NH3 is ten million times too slow, for no known reason, and Fe(CO)4 with H2, which changes spin, 20,000 times too fast. Its 20 activation energies are off by 7 kJ/mol (42%), which missed. In that order CCSD(T), which lacks that Ti case, is off by 6%, 16%, elevenfold, eightfold and 21%. Four more cases have no calculated rate. Nearly all the rates are of silanes and germanes, and none is of Mo, W, Ru, Rh or Ir, nor of an exchange between centres, a silylation, an addition to an oxo or a transfer of O."], "members": [{"member": "Ti(N(CH3)2)3Cp + CH3 → Ti(CH3NCH2)(N(CH3)2)2Cp + CH4 (Cp is cyclopentadienyl, C5H5)", "ωB97M-V": 28.2, "PW6B95-D3(BJ)": 13.1, "PBE0-D3(BJ)": 10.5, "r²SCAN-D4": 9.3}, {"member": "Ti(N(CH3)2)3Cp + H → Ti(CH3NCH2)(N(CH3)2)2Cp + H2 (Cp is cyclopentadienyl, C5H5)", "ωB97M-V": 6.7, "PW6B95-D3(BJ)": -6.1, "PBE0-D3(BJ)": -8.1, "r²SCAN-D4": -24.6}], "agreement": {"margin": 4.0, "all methods": {"on_each_member's_sign": {"agree": 1, "disagree": 1}, "on_each_pair's_order": {"agree": 1, "disagree": 0}}, "PW6B95-D3(BJ) against ωB97M-V": {"on_each_member's_sign": {"agree": 1, "disagree": 1}, "on_each_pair's_order": {"agree": 1, "disagree": 0}, "mean_difference": -13.9, "mean_absolute_difference_as_percent_of_the_mean_size": 79.9, "mean_absolute_difference_in_changes_between_members_as_percent_of_their_mean_size": 10.7}, "PBE0-D3(BJ) against ωB97M-V": {"on_each_member's_sign": {"agree": 1, "disagree": 1}, "on_each_pair's_order": {"agree": 1, "disagree": 0}, "mean_difference": -16.2, "mean_absolute_difference_as_percent_of_the_mean_size": 93.1, "mean_absolute_difference_in_changes_between_members_as_percent_of_their_mean_size": 13.5}, "r²SCAN-D4 against ωB97M-V": {"on_each_member's_sign": {"agree": 1, "disagree": 1}, "on_each_pair's_order": {"agree": 1, "disagree": 0}, "mean_difference": -25.1, "mean_absolute_difference_as_percent_of_the_mean_size": 143.8, "mean_absolute_difference_in_changes_between_members_as_percent_of_their_mean_size": 57.7}}}]}